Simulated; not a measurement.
{"material": "F-43m SiC(111)B on R3m MoS₂(0001)", "family": "junctions of semiconductors and insulators", "design": {"substrate": "MoS2 R3m", "film": "SiC", "fit": 1}, "method": "One abrupt interface between two stoichiometric slabs in vacuum, at 0 K, with the film strained to the substrate. Indices are on the axes of each space group's standard setting. Each crystal was relaxed beforehand in r²SCAN+rVV10 in VASP. The learned potential PET-MAD ranked its faces and endings, and with D3 chose the arrangement, and but for magnetic metals and some other magnets set the film's thinning and inner displacements and each slab's far face, which DFT holds as they are. r²SCAN+rVV10 in our DFT code (PAW, 480 eV, dipole correction) relaxed up to 6 Å on each side of the interface, and the same atoms of each slab alone, for up to three pairs of endings. The values are those of the pair with the highest work of separation less the cost of its two cuts, which is the potential's less what the bare slabs gain in DFT. Band edges are those of the unstrained bulk crystals in HSE06, plus any spin–orbit shift from r²SCAN in VASP, lined up by the atoms' potentials in each slab's middle, and followed to the interface along any field there.", "check_against_measurements": {"summary": "The valence offsets were compared with published measurements on 103 pairs, whatever face was measured, and the conduction offsets on 40, many of them derived from measured gaps. They were 0.91 and 0.93 eV off (root mean square). Half of the valence offsets were within 0.38 eV, but 19 missed by over 1 eV, and the worst by 3.9 eV. Sorted afterwards, those with a face that is said to be made neutral by a partly filled plane, or with a warning of a field, did no better than predicting no change, and those with a gap of over 6 eV were about 1.2 eV off. The work and the dipole are unchecked. About a fifth of the library was added after this comparison: most of its magnets, ordered alloys and semimetals, every crystal of over 24 atoms, and those with Pr, Nd or a noble gas.", "properties": {"valence offset": {"bar": "missed, with a mean error in a change of 0.92 eV, against a bar of 0.35 and 1.76 for predicting no change", "least_change_taken_as_resolved": "0.95 eV"}, "conduction offset": {"bar": "missed, with a mean error in a change of 0.70 eV, against a bar of 0.35 and 1.42 for predicting no change", "least_change_taken_as_resolved": "0.95 eV"}}}, "known_limit": "Our DFT code often warns that a k-mesh, which is shifted off Γ, lacks the crystal's symmetry. For 107 bulk crystals with that warning, the HSE06 gaps were within 0.1 eV of VASP's. Its effect on the slabs is untested.", "warnings": ["Nothing tests how far the two crystals would react in time, or whether this interface could be grown. Other faces, endings or oxygen contents can give very different values."], "caution": "Some of these results are doubtful; see the notes after them.", "substrate": {"formula": "MoS2", "space_group": "R3m", "lattice_lengths_A": [3.178, 3.178, 18.608], "face": "(0001)", "cells_in_the_ending": 1, "outer_planes_before_relaxing": "S, Mo at 1.6 Å", "on_the_relaxed_bare_face": "each element's outermost atom lies at a depth of 0.0 Å for S and 1.6 Å for Mo", "hse06_gap_eV": 1.41, "r2scan_rvv10_gap_without_spin_orbit_coupling_eV": 1.02, "spin_orbit_coupling_included": true, "bare_ionisation_energy_eV": 5.74, "bare_electron_affinity_eV": 4.32}, "film": {"formula": "SiC", "space_group": "F-43m", "lattice_lengths_A": [4.35, 4.35, 4.35], "face": "(111)B", "cells_in_the_ending": 4, "outer_planes_before_relaxing": "Si, C₄ at 1.9 Å, Si₄ at 2.5 Å", "on_the_relaxed_bare_face": "each element's outermost atom lies at a depth of 0.0 Å for Si and 0.8 Å for C", "note": "The lattice lengths are the unstrained crystal's, and the bare levels the strained film's.", "hse06_gap_eV": 2.22, "r2scan_rvv10_gap_without_spin_orbit_coupling_eV": 1.68, "spin_orbit_coupling_included": false, "bare_ionisation_energy_eV": 6.26, "bare_electron_affinity_eV": 4.04}, "fit": "4 cells of SiC(111)B on 4 of MoS₂(0001), with [01-1] along [1-210], in 35.0 Å² and 120 atoms; the film is strained by +3.3% and +3.3% in the plane and −0.6% along its normal", "values": {"valence_offset_eV": -0.25, "conduction_offset_eV": 0.56, "work_of_separation_J_per_m2": 0.63, "shortest_distance_across_A": 2.27, "interface_dipole_eV": 0.27, "alignment": "straddling (type I), with the lower conduction edge in MoS₂ and the higher valence edge in MoS₂"}, "standard_errors": {"valence_offset_eV": 0.08, "conduction_offset_eV": 0.08, "interface_dipole_eV": 0.08}, "definitions": {"valence_offset_eV": "The film's valence edge less the substrate's.", "conduction_offset_eV": "The film's conduction edge less the substrate's.", "work_of_separation_J_per_m2": "The energy to part the interface into two relaxed slabs, with the film still strained.", "shortest_distance_across_A": "The shortest distance between an atom of the substrate and one of the film.", "interface_dipole_eV": "How far joining raises the film's levels against the substrate's, from where a common vacuum level puts them.", "standard_errors": "Rough allowances for tied endings, a field in a slab, charge in r²SCAN's bands or a semimetal's gap on the k-mesh. They aren't statistical, and leave out the method's own error."}, "search": ["the learned potential PET-MAD, with D3's dispersion, relaxed 32 placings of 2 pairs of endings, and has a work of separation of 0.82 J/m² for this one", "MoS₂ ends, before relaxing and in one cell of its face, in S, Mo at 1.6 Å", "SiC(111)B is made neutral by a partly filled outer plane, and ends, before relaxing and in 4 cells of its face, in Si, C₄ at 1.9 Å, Si₄ at 2.5 Å"], "other_endings": ["in the same DFT with SiC ending in C₃, Si₄ at 0.6 Å, C₄ at 2.5 Å, which ranks 0.10 J/m² behind: valence offset −1.53 eV, conduction offset −0.72 eV, dipole +0.51 eV and work of separation 0.41 J/m², with a bare ionisation energy of 7.77 eV for SiC and C–S nearest across (its joined cell's furthest atom, of Si, moved 0.31 Å; less sure, for a field in a slab, charge in r²SCAN's own bands and states deep in a bare slab's gap)"], "bonding": "shortest distance across 2.27 Å (Si–S, the film's atom first); contacts within 1.17 times their covalent radii and 0.7 Å of both atoms' shortest: Si–S 2.9 per nm² at 2.27 Å", "structure": {"cell_A": [[6.355, 0.0, 0.0], [-3.178, 5.504, 0.0], [0.0, 0.0, 60.48]], "symbols": "S Mo S S Mo S S Mo S S Mo S S Mo S S Mo S S Mo S S Mo S S Mo S S Mo S S Mo S S Mo S S Mo S S Mo S S Mo S S Mo S Si Si Si C C C C Si Si Si Si C C C C Si Si Si Si C C C C Si Si Si Si C C C C Si Si Si Si C C C C Si Si Si Si C C C C Si Si Si Si C C C C Si Si Si Si C C C C Si Si Si Si C C C C Si", "substrate_atoms": 48, "positions_from_the_learned_potential_A": [[1.59, 0.93, 7.78], [1.59, 2.76, 9.33], [1.59, 0.93, 10.88], [-0.0, 0.0, 13.92], [-0.0, 1.83, 15.47], [0.0, 0.0, 17.03], [-0.0, 1.83, 20.12], [1.59, 0.92, 21.68], [0.0, 1.83, 23.23], [0.03, 5.5, 26.21], [3.2, 1.83, 27.78], [3.2, 0.0, 29.34], [-0.0, 3.68, 7.78], [3.18, 0.01, 9.33], [-0.0, 3.68, 10.88], [4.77, 2.75, 13.92], [-1.59, 4.59, 15.47], [-1.59, 2.75, 17.03], [-1.59, 4.59, 20.12], [-0.0, 3.67, 21.68], [-1.59, 4.59, 23.23], [1.61, 2.75, 26.21], [1.58, 4.57, 27.78], [1.61, 2.75, 29.34], [4.76, 0.93, 7.78], [-1.59, 2.76, 9.33], [4.76, 0.93, 10.88], [3.18, 0.0, 13.92], [3.18, 1.83, 15.47], [3.18, 0.0, 17.03], [3.18, 1.83, 20.12], [4.77, 0.92, 21.68], [3.18, 1.83, 23.23], [0.02, 0.0, 26.24], [0.02, 1.87, 27.78], [-3.15, 5.5, 29.26], [3.18, 3.68, 7.78], [-0.0, 0.01, 9.33], [3.18, 3.68, 10.88], [1.59, 2.75, 13.92], [1.59, 4.59, 15.47], [1.59, 2.75, 17.03], [1.59, 4.59, 20.12], [3.18, 3.67, 21.68], [1.59, 4.59, 23.23], [-1.56, 2.75, 26.21], [-1.53, 4.57, 27.78], [-1.57, 2.75, 29.34], [3.22, 3.59, 52.7], [1.68, 0.92, 52.7], [4.76, 0.93, 52.7], [3.22, 0.07, 52.45], [4.74, 2.69, 52.45], [1.71, 2.69, 52.45], [-3.13, 5.48, 52.49], [-1.54, 2.73, 50.57], [0.04, 5.48, 50.57], [-3.13, 5.48, 50.49], [1.63, 2.73, 50.57], [1.63, 4.56, 49.96], [0.04, 1.81, 49.96], [3.22, 1.81, 49.92], [-1.55, 4.56, 49.96], [0.04, 1.81, 48.05], [1.63, 4.57, 48.05], [-1.55, 4.57, 48.05], [3.22, 1.81, 48.05], [3.22, 3.65, 47.44], [1.63, 0.9, 47.44], [4.81, 0.9, 47.44], [0.04, 3.65, 47.44], [1.63, 0.9, 45.56], [3.22, 3.65, 45.56], [0.04, 3.65, 45.56], [4.81, 0.9, 45.56], [-1.55, 2.73, 44.95], [0.04, 5.48, 44.95], [-3.14, 5.48, 44.95], [1.63, 2.73, 44.95], [0.04, 5.48, 43.06], [-1.55, 2.73, 43.06], [1.63, 2.73, 43.06], [-3.14, 5.48, 43.06], [0.04, 1.81, 42.45], [1.63, 4.57, 42.45], [-1.55, 4.57, 42.45], [3.22, 1.81, 42.45], [1.63, 4.57, 40.57], [0.04, 1.81, 40.57], [3.22, 1.81, 40.57], [-1.55, 4.57, 40.57], [1.63, 0.9, 39.96], [3.22, 3.65, 39.96], [0.04, 3.65, 39.96], [4.81, 0.9, 39.96], [3.22, 3.65, 38.07], [1.63, 0.9, 38.07], [4.81, 0.9, 38.07], [0.04, 3.65, 38.07], [0.04, 5.48, 37.46], [-1.55, 2.73, 37.46], [1.63, 2.73, 37.46], [-3.14, 5.48, 37.46], [-1.55, 2.73, 35.56], [0.04, 5.49, 35.56], [-3.14, 5.48, 35.59], [1.64, 2.73, 35.56], [1.63, 4.57, 35.02], [0.04, 1.81, 35.02], [3.22, 1.81, 34.84], [-1.55, 4.57, 35.02], [0.04, 1.91, 33.14], [1.55, 4.52, 33.14], [-1.47, 4.52, 33.14], [3.21, 1.82, 32.8], [3.22, 3.79, 32.45], [1.5, 0.83, 32.45], [4.93, 0.83, 32.45], [0.04, 3.65, 32.64], [-3.14, 5.49, 31.54]], "relaxed_positions_A": [[1.59, 0.93, 7.78], [1.59, 2.76, 9.33], [1.59, 0.93, 10.88], [0.0, 0.0, 13.92], [0.0, 1.83, 15.47], [0.0, 0.0, 17.03], [0.0, 1.83, 20.12], [1.59, 0.92, 21.68], [0.0, 1.83, 23.23], [0.02, 5.5, 26.26], [3.2, 1.83, 27.81], [3.2, -0.01, 29.39], [-0.0, 3.68, 7.78], [3.18, 0.01, 9.33], [-0.0, 3.68, 10.88], [4.77, 2.75, 13.92], [-1.59, 4.59, 15.47], [-1.59, 2.75, 17.03], [-1.59, 4.59, 20.12], [0.0, 3.67, 21.68], [-1.59, 4.59, 23.23], [1.61, 2.75, 26.26], [1.58, 4.57, 27.82], [1.61, 2.75, 29.39], [4.76, 0.93, 7.78], [-1.59, 2.76, 9.33], [4.76, 0.93, 10.88], [3.18, 0.0, 13.92], [3.18, 1.83, 15.47], [3.18, 0.0, 17.03], [3.18, 1.83, 20.12], [4.77, 0.92, 21.68], [3.18, 1.83, 23.23], [0.02, -0.01, 26.29], [0.02, 1.86, 27.82], [-3.15, 5.5, 29.32], [3.18, 3.68, 7.78], [-0.0, 0.01, 9.33], [3.18, 3.68, 10.88], [1.59, 2.75, 13.92], [1.59, 4.59, 15.47], [1.59, 2.75, 17.03], [1.59, 4.59, 20.12], [3.18, 3.67, 21.68], [1.59, 4.59, 23.23], [-1.57, 2.75, 26.26], [-1.54, 4.57, 27.82], [-1.56, 2.75, 29.39], [3.21, 3.6, 52.72], [1.67, 0.93, 52.72], [4.75, 0.93, 52.72], [3.21, 0.07, 52.46], [4.73, 2.7, 52.46], [1.7, 2.69, 52.46], [-3.14, 5.49, 52.5], [-1.55, 2.74, 50.58], [0.04, 5.48, 50.58], [-3.14, 5.49, 50.5], [1.62, 2.74, 50.58], [1.62, 4.57, 49.97], [0.04, 1.82, 49.97], [3.21, 1.82, 49.93], [-1.55, 4.57, 49.97], [0.03, 1.82, 48.07], [1.62, 4.57, 48.07], [-1.55, 4.57, 48.07], [3.21, 1.82, 48.07], [3.21, 3.65, 47.46], [1.62, 0.9, 47.46], [4.8, 0.9, 47.46], [0.03, 3.65, 47.46], [1.62, 0.9, 45.57], [3.21, 3.65, 45.57], [0.03, 3.65, 45.57], [4.8, 0.9, 45.57], [-1.55, 2.74, 44.96], [0.03, 5.49, 44.96], [-3.14, 5.49, 44.96], [1.62, 2.74, 44.96], [0.03, 5.49, 43.07], [-1.55, 2.74, 43.07], [1.62, 2.74, 43.07], [-3.14, 5.49, 43.07], [0.03, 1.82, 42.47], [1.62, 4.57, 42.47], [-1.55, 4.57, 42.47], [3.21, 1.82, 42.47], [1.62, 4.57, 40.58], [0.03, 1.82, 40.58], [3.21, 1.82, 40.58], [-1.55, 4.57, 40.58], [1.62, 0.9, 39.97], [3.21, 3.65, 39.97], [0.03, 3.65, 39.97], [4.8, 0.9, 39.97], [3.21, 3.65, 38.08], [1.62, 0.9, 38.08], [4.8, 0.9, 38.08], [0.03, 3.65, 38.08], [0.03, 5.49, 37.48], [-1.55, 2.74, 37.48], [1.62, 2.74, 37.48], [-3.14, 5.49, 37.48], [-1.56, 2.73, 35.57], [0.03, 5.5, 35.57], [-3.14, 5.49, 35.6], [1.63, 2.73, 35.57], [1.63, 4.57, 35.02], [0.03, 1.81, 35.02], [3.21, 1.82, 34.84], [-1.56, 4.57, 35.02], [0.03, 1.92, 33.15], [1.54, 4.52, 33.15], [-1.47, 4.52, 33.15], [3.21, 1.82, 32.83], [3.21, 3.79, 32.45], [1.51, 0.83, 32.45], [4.92, 0.83, 32.45], [0.03, 3.65, 32.59], [-3.14, 5.49, 31.59]], "largest_force_eV_per_A": 0.043}, "notes_on_the_results": {"warnings": ["The slab of SiC carries a field, by which its levels are put 0.55 eV higher at the interface than in its middle. The values are less sure for that.", "Alone, the slab of SiC has states deep in its gap, as a face that isn't fully reconstructed does. Its bare levels, the dipole and the work may therefore be far from a real surface's, and so may the line-up where the crystals hardly bond.", "The joined cell has rearranged, moving an atom of Mo in MoS₂ by 1.9 Å and an atom of Si in SiC by 2.1 Å, and another search could end elsewhere.", "Alone, the slab of SiC has rearranged, moving an atom of Si by 2.1 Å, much as in the joined cell. Its bare levels are that slab's, and the work is measured against it."]}, "run_times": ["structure search with the learned potential PET-MAD and D3 (120 atoms): 265 s on 16 vCPUs (Intel Xeon).", "r²SCAN+rVV10 potentials and edges of a bulk crystal in our DFT code, 2 runs (2 to 3 atoms): 6 to 9 s each on 16 vCPUs (AMD EPYC, Intel Xeon).", "HSE06 band edges of a bulk crystal in our DFT code, 2 runs (2 to 3 atoms): 8 to 17 s each on 16 vCPUs (AMD EPYC, Intel Xeon).", "r²SCAN+rVV10 relaxation of a slab in our DFT code, 5 runs (48 to 120 atoms): 24 to 662 s each on 16 vCPUs (AMD EPYC, Intel Xeon).", "r²SCAN+rVV10 single point of a slab in our DFT code, 5 runs (48 to 120 atoms): 22 to 185 s each on 16 vCPUs (AMD EPYC, Intel Xeon)."]}